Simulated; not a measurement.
{"material": "P-3m1 Ag₂F(10-10) on I4₁/amd ZrSiO₄(110)", "family": "metals on semiconductors and insulators", "design": {"substrate": "ZrSiO4", "film": "Ag2F", "fit": 1}, "method": "One abrupt interface between two stoichiometric slabs in vacuum, at 0 K, with the film strained to the substrate. Indices are on the axes of each space group's standard setting. Each crystal was relaxed beforehand in r²SCAN+rVV10 in VASP. The learned potential PET-MAD ranked its faces and endings, and with D3 chose the arrangement, and but for magnetic metals and some other magnets set the film's thinning and inner displacements and each slab's far face, which DFT holds as they are. r²SCAN+rVV10 in our DFT code (PAW, 480 eV, dipole correction) relaxed up to 6 Å on each side of the interface, and the same atoms of each slab alone, for up to three pairs of endings. The values are those of the pair with the highest work of separation less the cost of its two cuts, which is the potential's less what the bare slabs gain in DFT. Band edges are those of the unstrained bulk crystals in HSE06, plus any spin–orbit shift from r²SCAN in VASP, lined up by the atoms' potentials in each slab's middle, and followed to the interface along any field there.", "check_against_measurements": {"summary": "The barriers were compared with published measurements on 249 pairs, whatever face was measured and with a pair's two barriers related by its measured gap, and were 0.45 eV off for electrons and 0.53 for holes (root mean square), with the largest misses on wide gaps. Their differences between two substrates under one metal beat predicting none, though for electrons only narrowly without the gaps of over 5 eV, but those between two metals on one substrate didn't: they were 0.44 eV off against 0.38, though 70% of those measured at 0.2 eV or more had the right sign. The works were compared with those of 62 pairs, mostly from liquid drops on ceramics or glass and then raised by 28% (the median by which the solid metals' calculated surface energies exceed their liquids' measured surface tensions), and were 0.76 J/m² too high on average, most of all on nitrides, SiC and diamond, and their differences were worse than predicting none (1.04 against 0.54 J/m²). The dipole is unchecked. Where two metals' barriers were calculated to differ by 0.65 eV or more, the measured difference was typically a third of that, so a ranking of metals is the calculation's, and may not hold in real contacts. The 25 electron barriers that were calculated at 0.6 eV or less, with 1.5 eV or more for holes, were 0.5 eV too low on average. About a fifth of the library was added after this comparison: most of its magnets, ordered alloys and semimetals, every crystal of over 24 atoms, and those with Pr, Nd or a noble gas. Eleven electron barriers with those metals, seven of them Cr's, were then 0.77 eV off, or 0.43 without Cr on BN, which was 2.2 eV too low. Three more were stopped unfinished.", "properties": {"electron barrier": {"bar": "missed, with an error in a change of substrate of 0.63 eV, against a bar of 0.40 and 1.31 for predicting no change", "least_change_taken_as_resolved": "0.65 eV"}, "hole barrier": {"bar": "missed, with an error in a change of substrate of 0.80 eV, against a bar of 0.40 and 1.71 for predicting no change", "least_change_taken_as_resolved": "0.8 eV"}}, "failed": {"a barrier's change between two metals on one substrate": "an error of 0.44 eV, against a bar of 0.40 and 0.38 for predicting no change", "work of separation": "an error in a change of 1.04 J/m², against a bar of 0.45 and 0.54 for predicting no change"}}, "known_limit": "Against measurements of liquid metals on crystals with a gap, this method's works of separation did worse than predicting no change. They are those of ideal, clean faces, and can be many times the measured ones, above all on diamond, SiC and nitrides.", "warnings": ["Nothing tests how far the two crystals would react in time, or whether this interface could be grown. Other faces, endings or oxygen contents can give very different values."], "caution": "Some of these results are doubtful; see the notes after them.", "substrate": {"formula": "ZrSiO4", "space_group": "I4_1/amd", "lattice_lengths_A": [6.605, 6.605, 5.99], "face": "(110)", "cells_in_the_ending": 1, "outer_planes_before_relaxing": "O₂, ZrSi at 0.9 Å, O₂ at 1.7 Å, O₂ at 2.3 Å", "on_the_relaxed_bare_face": "each element's outermost atom lies at a depth of 0.0 Å for O, 0.8 Å for Si and 1.0 Å for Zr", "hse06_gap_eV": 6.49, "r2scan_rvv10_gap_without_spin_orbit_coupling_eV": 5.27, "spin_orbit_coupling_included": true, "bare_ionisation_energy_eV": 9.27, "bare_electron_affinity_eV": 2.78}, "film": {"formula": "Ag2F", "space_group": "P-3m1", "lattice_lengths_A": [2.97, 2.97, 5.714], "face": "(10-10)", "cells_in_the_ending": 1, "outer_planes_before_relaxing": "Ag, F at 0.9 Å, Ag at 1.7 Å, Ag at 2.6 Å", "on_the_relaxed_bare_face": "each element's outermost atom lies at a depth of 0.0 Å for F and 0.2 Å for Ag", "note": "The lattice lengths are the unstrained crystal's, and the bare levels the strained film's.", "bare_work_function_eV": 5.01}, "fit": "3 cells of Ag₂F(10-10) on 2 of ZrSiO₄(110), with [0001] along [001], in 56.0 Å² and 141 atoms; the film is strained by +4.9% and +4.8% in the plane and −5.2% along its normal", "values": {"electron_barrier_eV": 3.1, "hole_barrier_eV": 3.39, "work_of_separation_J_per_m2": 1.22, "shortest_distance_across_A": 2.05, "interface_dipole_eV": -0.87}, "standard_errors": {}, "definitions": {"electron_barrier_eV": "The substrate's conduction edge less the Fermi level.", "hole_barrier_eV": "The Fermi level less the substrate's valence edge.", "work_of_separation_J_per_m2": "The energy to part the interface into two relaxed slabs, with the film still strained.", "shortest_distance_across_A": "The shortest distance between an atom of the substrate and one of the film.", "interface_dipole_eV": "How far joining raises the film's levels against the substrate's, from where a common vacuum level puts them."}, "search": ["the learned potential PET-MAD, with D3's dispersion, relaxed 32 placings, and has a work of separation of 1.25 J/m² for this one", "ZrSiO₄ ends, before relaxing and in one cell of its face, in O₂, ZrSi at 0.9 Å, O₂ at 1.7 Å, O₂ at 2.3 Å", "Ag₂F ends, before relaxing and in one cell of its face, in Ag, F at 0.9 Å, Ag at 1.7 Å, Ag at 2.6 Å"], "other_endings": [], "bonding": "shortest distance across 2.05 Å (F–Zr, the film's atom first); contacts within 1.17 times their covalent radii and 0.7 Å of both atoms' shortest: F–Zr 3.6 per nm² at 2.05–2.08 Å, Ag–O 7.1 per nm² at 2.19–2.41 Å", "structure": {"cell_A": [[3.233, 5.042, 0.0], [-7.864, 5.042, 0.0], [0.0, 0.0, 44.8]], "symbols": "O O Zr Si O O O O Zr Si O O O O Zr Si O O O O Zr Si O O O O Zr Si O O O O Zr Si O O O O Zr Si O O O O Zr Si O O O O Zr Si O O O O Zr Si O O O O Zr Si O O O O Zr Si O O O O Zr Si O O O O Zr Si O O O O Zr Si O O O O Zr Si O O Ag F Ag Ag F Ag Ag F Ag Ag F Ag Ag F Ag Ag F Ag Ag F Ag Ag F Ag Ag F Ag Ag F Ag Ag F Ag Ag F Ag Ag F Ag Ag F Ag Ag F Ag", "substrate_atoms": 96, "positions_from_the_learned_potential_A": [[-3.67, 6.14, 7.17], [-0.95, 3.94, 7.15], [0.46, 5.04, 8.2], [-1.16, 2.52, 7.96], [-4.83, 7.28, 8.9], [0.18, 2.82, 8.91], [-6.54, 5.46, 9.6], [1.9, 4.63, 9.61], [1.62, 2.52, 10.43], [-2.32, 5.04, 10.46], [-0.14, 1.36, 11.32], [-4.49, 8.72, 11.31], [0.6, 3.68, 11.91], [-5.23, 6.41, 11.91], [-1.16, 2.52, 12.78], [0.46, 5.04, 12.78], [-0.85, 4.6, 13.64], [-3.79, 5.48, 13.64], [-4.94, 8.0, 14.25], [0.31, 2.08, 14.25], [-2.32, 5.04, 15.11], [1.62, 2.52, 15.11], [1.47, 3.89, 15.97], [-6.1, 6.2, 15.97], [-3.33, 6.2, 16.59], [-1.3, 3.89, 16.59], [-5.09, 5.04, 17.45], [-1.16, 2.52, 17.45], [-4.78, 7.12, 18.31], [0.15, 2.96, 18.31], [-6.56, 5.48, 18.92], [1.93, 4.6, 18.92], [1.62, 2.52, 19.78], [-2.32, 5.04, 19.78], [-0.14, 1.36, 20.67], [-4.49, 8.72, 20.65], [0.6, 3.69, 21.27], [-5.23, 6.39, 21.25], [-1.17, 2.57, 22.13], [0.43, 5.06, 22.12], [-0.86, 4.63, 23.0], [-3.77, 5.46, 22.98], [-4.93, 7.92, 23.61], [0.28, 2.16, 23.66], [-4.64, 10.06, 24.29], [-6.23, 7.54, 24.55], [1.78, 3.88, 25.42], [-6.35, 6.1, 25.36], [-1.35, 1.09, 7.17], [-3.26, 8.98, 7.15], [-5.09, 5.04, 8.2], [-3.47, 7.56, 7.96], [-2.51, 2.24, 8.9], [-2.13, 7.86, 8.91], [-0.99, 5.46, 9.6], [-3.65, 4.63, 9.61], [-3.93, 2.52, 10.43], [3.23, 5.04, 10.46], [-2.45, 6.4, 11.32], [-2.18, 3.68, 11.31], [-4.95, 3.68, 11.91], [0.32, 6.41, 11.91], [-3.47, 7.56, 12.78], [-5.09, 5.04, 12.78], [-6.39, 4.6, 13.64], [1.76, 5.48, 13.64], [-2.63, 2.96, 14.25], [-2.0, 7.12, 14.25], [-4.63, 10.08, 15.11], [-0.7, 7.56, 15.11], [-4.08, 3.89, 15.97], [-0.55, 6.2, 15.97], [-1.01, 1.15, 16.59], [-3.62, 8.93, 16.59], [0.46, 5.04, 17.45], [-3.47, 7.56, 17.45], [-2.46, 2.08, 18.31], [-2.17, 8.0, 18.31], [-1.01, 5.48, 18.92], [-3.62, 4.6, 18.92], [-0.7, 7.56, 19.78], [-4.63, 10.08, 19.78], [-2.46, 6.41, 20.64], [-2.17, 3.68, 20.65], [-4.94, 3.66, 21.26], [0.32, 6.43, 21.27], [-3.47, 7.51, 22.11], [-5.06, 5.03, 22.12], [-6.4, 4.6, 22.97], [1.75, 5.49, 22.99], [-2.61, 2.95, 23.6], [-2.03, 7.15, 23.59], [-2.31, 5.05, 24.55], [-3.96, 2.55, 24.45], [-4.05, 3.93, 25.29], [-0.57, 6.23, 25.3], [0.87, 2.11, 37.45], [-1.39, 1.47, 37.65], [2.34, 4.42, 36.66], [-5.22, 7.04, 35.33], [0.31, 1.21, 34.89], [1.42, 5.82, 33.93], [1.52, 3.13, 33.06], [-0.75, 2.41, 32.22], [2.88, 5.19, 31.56], [-4.81, 7.61, 30.52], [0.85, 2.16, 29.88], [-1.51, 1.4, 29.32], [2.2, 4.33, 27.71], [-5.25, 7.15, 27.74], [0.43, 1.67, 27.43], [-1.75, 3.79, 37.45], [-4.01, 3.15, 37.65], [-0.28, 6.1, 36.66], [0.02, 3.68, 35.33], [-2.31, 2.89, 34.89], [-1.21, 7.5, 33.93], [-1.11, 4.81, 33.06], [-3.37, 4.09, 32.22], [0.21, 6.9, 31.56], [0.39, 4.29, 30.61], [-1.76, 3.77, 29.45], [-3.92, 3.04, 29.04], [-0.75, 5.36, 28.06], [-1.42, 3.88, 26.05], [-2.14, 1.68, 26.66], [-4.38, 5.48, 37.45], [-6.63, 4.83, 37.65], [-2.9, 7.78, 36.66], [-2.6, 5.36, 35.33], [-4.93, 4.57, 34.89], [-3.83, 9.18, 33.93], [-3.73, 6.5, 33.06], [-6.0, 5.77, 32.22], [-2.34, 8.54, 31.51], [-2.19, 5.94, 30.56], [-4.26, 5.4, 29.64], [-6.62, 4.79, 29.32], [-3.05, 7.33, 28.08], [-3.16, 6.22, 26.01], [-5.21, 4.67, 26.99]], "relaxed_positions_A": [[-3.67, 6.14, 7.17], [-0.95, 3.94, 7.15], [0.46, 5.04, 8.2], [-1.16, 2.52, 7.96], [-4.83, 7.28, 8.9], [0.18, 2.82, 8.91], [-6.54, 5.46, 9.6], [1.9, 4.63, 9.61], [1.62, 2.52, 10.43], [-2.32, 5.04, 10.46], [-0.14, 1.36, 11.32], [-4.49, 8.72, 11.31], [0.6, 3.68, 11.91], [-5.23, 6.41, 11.91], [-1.16, 2.52, 12.78], [0.46, 5.04, 12.78], [-0.85, 4.6, 13.64], [-3.79, 5.48, 13.64], [-4.94, 8.0, 14.25], [0.31, 2.08, 14.25], [-2.32, 5.04, 15.11], [1.62, 2.52, 15.11], [1.47, 3.89, 15.97], [-6.1, 6.2, 15.97], [-3.33, 6.2, 16.59], [-1.3, 3.89, 16.59], [-5.09, 5.04, 17.45], [-1.16, 2.52, 17.45], [-4.78, 7.12, 18.31], [0.15, 2.96, 18.31], [-6.56, 5.48, 18.92], [1.93, 4.6, 18.92], [1.62, 2.52, 19.78], [-2.32, 5.04, 19.78], [-0.14, 1.37, 20.66], [-4.49, 8.71, 20.65], [0.61, 3.69, 21.27], [-5.24, 6.39, 21.25], [-1.16, 2.57, 22.13], [0.44, 5.06, 22.13], [-0.85, 4.63, 22.99], [-3.77, 5.47, 22.97], [-4.92, 7.92, 23.6], [0.28, 2.15, 23.67], [-4.64, 10.05, 24.31], [-6.22, 7.53, 24.55], [1.78, 3.87, 25.41], [-6.32, 6.08, 25.34], [-1.35, 1.09, 7.17], [-3.26, 8.98, 7.15], [-5.09, 5.04, 8.2], [-3.47, 7.56, 7.96], [-2.51, 2.24, 8.9], [-2.13, 7.86, 8.91], [-0.99, 5.46, 9.6], [-3.65, 4.63, 9.61], [-3.93, 2.52, 10.43], [3.23, 5.04, 10.46], [-2.45, 6.4, 11.32], [-2.18, 3.68, 11.31], [-4.95, 3.68, 11.91], [0.32, 6.41, 11.91], [-3.47, 7.56, 12.78], [-5.09, 5.04, 12.78], [-6.39, 4.6, 13.64], [1.76, 5.48, 13.64], [-2.63, 2.96, 14.25], [-2.0, 7.12, 14.25], [-4.63, 10.08, 15.11], [-0.7, 7.56, 15.11], [-4.08, 3.89, 15.97], [-0.55, 6.2, 15.97], [-1.01, 1.15, 16.59], [-3.62, 8.93, 16.59], [0.46, 5.04, 17.45], [-3.47, 7.56, 17.45], [-2.46, 2.08, 18.31], [-2.17, 8.0, 18.31], [-1.01, 5.48, 18.92], [-3.62, 4.6, 18.92], [-0.7, 7.56, 19.78], [-4.63, 10.08, 19.78], [-2.46, 6.41, 20.63], [-2.17, 3.68, 20.64], [-4.94, 3.67, 21.25], [0.32, 6.42, 21.26], [-3.46, 7.52, 22.11], [-5.07, 5.03, 22.11], [-6.4, 4.59, 22.96], [1.76, 5.49, 22.99], [-2.6, 2.95, 23.59], [-2.02, 7.16, 23.57], [-2.31, 5.07, 24.56], [-3.95, 2.56, 24.44], [-4.05, 3.94, 25.27], [-0.58, 6.24, 25.31], [0.85, 2.12, 37.45], [-1.4, 1.48, 37.65], [2.33, 4.42, 36.67], [-5.24, 7.05, 35.34], [0.3, 1.22, 34.9], [1.4, 5.83, 33.94], [1.5, 3.14, 33.07], [-0.77, 2.42, 32.23], [2.86, 5.19, 31.58], [-4.85, 7.61, 30.57], [0.79, 2.08, 29.95], [-1.52, 1.44, 29.34], [2.05, 4.37, 27.72], [-5.31, 7.21, 27.78], [0.41, 1.6, 27.39], [-1.77, 3.8, 37.45], [-4.03, 3.16, 37.65], [-0.29, 6.1, 36.67], [0.01, 3.68, 35.34], [-2.32, 2.9, 34.9], [-1.22, 7.51, 33.94], [-1.12, 4.82, 33.07], [-3.39, 4.1, 32.23], [0.2, 6.88, 31.59], [0.4, 4.28, 30.6], [-1.79, 3.8, 29.46], [-4.0, 3.09, 29.1], [-0.73, 5.42, 28.1], [-1.44, 3.93, 26.06], [-2.16, 1.77, 26.68], [-4.39, 5.48, 37.45], [-6.65, 4.84, 37.65], [-2.91, 7.79, 36.67], [-2.61, 5.36, 35.34], [-4.94, 4.58, 34.9], [-3.84, 9.19, 33.94], [-3.74, 6.5, 33.07], [-6.01, 5.78, 32.23], [-2.38, 8.54, 31.54], [-2.19, 5.95, 30.6], [-4.26, 5.44, 29.7], [-6.66, 4.75, 29.3], [-3.09, 7.29, 28.09], [-3.21, 6.27, 25.95], [-5.2, 4.62, 27.0]], "largest_force_eV_per_A": 0.055}, "notes_on_the_results": {"warnings": ["The joined cell has rearranged, moving an atom of F in Ag₂F by 2.6 Å, and another search could end elsewhere.", "The crystals have begun to react or mix, and the values include that. These atoms have lost at least half of their shortest bonds to their own crystal, and are bonded to the other: 1 Ag of Ag₂F (from F to O) and 2 F of Ag₂F (from Ag to Zr).", "Alone, the slab of Ag₂F has rearranged, moving an atom of Ag by 1.6 Å, much as in the joined cell. Its bare levels are that slab's, and the work is measured against it.", "In the joined cell, through much of the slab of Ag₂F, some distances between neighbours have changed by about 0.4 Å beyond any strain, so it may no longer have the structure that is named."]}, "run_times": ["structure search with the learned potential PET-MAD and D3 (141 atoms): 450 s on 16 vCPUs (AMD EPYC).", "r²SCAN+rVV10 potentials and edges of a bulk crystal in our DFT code (12 atoms): 5 s on 16 vCPUs (AMD EPYC).", "HSE06 band edges of a bulk crystal in our DFT code (12 atoms): 9 s on 16 vCPUs (AMD EPYC).", "r²SCAN+rVV10 relaxation of a slab in our DFT code, 3 runs (45 to 141 atoms): 71 to 812 s each on 16 vCPUs (Intel Xeon).", "r²SCAN+rVV10 single point of a slab in our DFT code, 3 runs (45 to 141 atoms): 83 to 330 s each on 16 vCPUs (Intel Xeon)."]}